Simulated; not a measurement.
{"material": "P2/c Lu₂WO₆(001) on Ia-3 Gd₂O₃(110)", "family": "junctions of semiconductors and insulators", "design": {"substrate": "Gd2O3", "film": "Lu2WO6", "fit": 1}, "method": "One abrupt interface between two stoichiometric slabs in vacuum, at 0 K, with the film strained to the substrate. Indices are on the axes of each space group's standard setting. Each crystal was relaxed beforehand in r²SCAN+rVV10 in VASP. The learned potential PET-MAD ranked its faces and endings, and with D3 chose the arrangement, and but for magnetic metals and some other magnets set the film's thinning and inner displacements and each slab's far face, which DFT holds as they are. r²SCAN+rVV10 in our DFT code (PAW, 480 eV, dipole correction) relaxed up to 6 Å on each side of the interface, and the same atoms of each slab alone, for up to three pairs of endings. The values are those of the pair with the highest work of separation less the cost of its two cuts, which is the potential's less what the bare slabs gain in DFT. Band edges are those of the unstrained bulk crystals in HSE06, plus any spin–orbit shift from r²SCAN in VASP, lined up by the atoms' potentials in each slab's middle, and followed to the interface along any field there.", "check_against_measurements": {"summary": "The valence offsets were compared with published measurements on 103 pairs, whatever face was measured, and the conduction offsets on 40, many of them derived from measured gaps. They were 0.91 and 0.93 eV off (root mean square). Half of the valence offsets were within 0.38 eV, but 19 missed by over 1 eV, and the worst by 3.9 eV. Sorted afterwards, those with a face that is said to be made neutral by a partly filled plane, or with a warning of a field, did no better than predicting no change, and those with a gap of over 6 eV were about 1.2 eV off. The work and the dipole are unchecked. About a fifth of the library was added after this comparison: most of its magnets, ordered alloys and semimetals, every crystal of over 24 atoms, and those with Pr, Nd or a noble gas.", "properties": {"valence offset": {"bar": "missed, with a mean error in a change of 0.92 eV, against a bar of 0.35 and 1.76 for predicting no change", "least_change_taken_as_resolved": "0.95 eV"}, "conduction offset": {"bar": "missed, with a mean error in a change of 0.70 eV, against a bar of 0.35 and 1.42 for predicting no change", "least_change_taken_as_resolved": "0.95 eV"}}}, "known_limit": "Where our DFT code holds a lanthanide's 4f shell in the core, it uses pslibrary's PAW files with an added f projector. That projector was set by agreement with VASP, so a repeat in VASP isn't wholly independent.", "warnings": ["The 4f electrons of Gd and Lu are held in the core, as for a trivalent atom, by pslibrary's PAW files with an added f projector that was set by agreement with VASP.", "Only those faces of Gd₂O₃ that have small cells were tried, so it may have one of lower energy.", "Only those faces of Lu₂WO₆ that have small cells were tried, so it may have one of lower energy.", "Nothing tests how far the two crystals would react in time, or whether this interface could be grown. Other faces, endings or oxygen contents can give very different values."], "caution": "Some of these results are doubtful; see the notes after them.", "substrate": {"formula": "Gd2O3", "space_group": "Ia-3", "lattice_lengths_A": [10.717, 10.717, 10.717], "face": "(110)", "cells_in_the_ending": 1, "outer_planes_before_relaxing": "GdO₃, Gd₃O₂ at 0.4 Å, O at 0.6 Å, Gd₃O₃ at 2.1 Å", "on_the_relaxed_bare_face": "each element's outermost atom lies at a depth of 0.0 Å for O and 0.2 Å for Gd", "hse06_gap_eV": 5.39, "r2scan_rvv10_gap_without_spin_orbit_coupling_eV": 4.34, "spin_orbit_coupling_included": true, "bare_ionisation_energy_eV": 5.9, "bare_electron_affinity_eV": 0.5}, "film": {"formula": "Lu2WO6", "space_group": "P2/c", "lattice_lengths_A": [7.454, 5.209, 11.105], "face": "(001)", "cells_in_the_ending": 1, "outer_planes_before_relaxing": "LuO₂, WO₂ at 0.6 Å, Lu₂O₂ at 2.0 Å, O₂ at 2.4 Å", "on_the_relaxed_bare_face": "each element's outermost atom lies at a depth of 0.0 Å for O, 1.1 Å for Lu and 1.5 Å for W", "note": "The lattice lengths are the unstrained crystal's, and the bare levels the strained film's.", "hse06_gap_eV": 4.74, "r2scan_rvv10_gap_without_spin_orbit_coupling_eV": 3.73, "spin_orbit_coupling_included": true, "bare_ionisation_energy_eV": 7.75, "bare_electron_affinity_eV": 3.01}, "fit": "2 cells of Lu₂WO₆(001) on 1 of Gd₂O₃(110), with [110] along [1-1-1], in 81.2 Å² and 244 atoms; the film is strained by +2.9% and +1.7% in the plane and −1.6% along its normal", "values": {"valence_offset_eV": 0.23, "conduction_offset_eV": -0.42, "work_of_separation_J_per_m2": 2.58, "shortest_distance_across_A": 1.89, "interface_dipole_eV": 2.09, "alignment": "straddling (type I), with the lower conduction edge in Lu₂WO₆ and the higher valence edge in Lu₂WO₆"}, "standard_errors": {}, "definitions": {"valence_offset_eV": "The film's valence edge less the substrate's.", "conduction_offset_eV": "The film's conduction edge less the substrate's.", "work_of_separation_J_per_m2": "The energy to part the interface into two relaxed slabs, with the film still strained.", "shortest_distance_across_A": "The shortest distance between an atom of the substrate and one of the film.", "interface_dipole_eV": "How far joining raises the film's levels against the substrate's, from where a common vacuum level puts them."}, "search": ["the learned potential PET-MAD, with D3's dispersion, relaxed 128 placings of 4 pairs of endings, and has a work of separation of 2.62 J/m² for this one", "Gd₂O₃ ends, before relaxing and in one cell of its face, in GdO₃, Gd₃O₂ at 0.4 Å, O at 0.6 Å, Gd₃O₃ at 2.1 Å", "Lu₂WO₆ ends, before relaxing and in one cell of its face, in LuO₂, WO₂ at 0.6 Å, Lu₂O₂ at 2.0 Å, O₂ at 2.4 Å", "the potential has no spin, and was given Y in place of Gd"], "other_endings": ["in the same DFT with Gd₂O₃ ending in Gd₃O₃, GdO₃ at 0.4 Å, GdO₃ at 1.9 Å, Gd₃O₂ at 2.2 Å, which ranks 0.11 J/m² behind: valence offset −0.10 eV, conduction offset −0.75 eV, dipole +1.96 eV and work of separation 2.47 J/m², with a bare ionisation energy of 5.69 eV for Gd₂O₃ and W–O nearest across (its joined cell's furthest atom, of O, moved 0.58 Å; less sure, for a rearranged bare slab)", "in the same DFT with Lu₂WO₆ ending in O, LuO at 1.3 Å, WO₂ at 1.7 Å, Lu₂O₂ at 3.1 Å (the cut goes through a plane of LuO₂, and leaves it partly filled, with O), which ranks 0.14 J/m² behind: valence offset −0.74 eV, conduction offset −1.39 eV, dipole +1.37 eV and work of separation 2.44 J/m², with a bare ionisation energy of 8.00 eV for Lu₂WO₆ and W–O nearest across (its joined cell's furthest atom, of O, moved 2.52 Å; less sure, for a rearranged joined cell)"], "bonding": "shortest distance across 1.89 Å (W–O, the film's atom first); contacts within 1.17 times their covalent radii and 0.7 Å of both atoms' shortest: W–O 3.7 per nm² at 1.89–2.26 Å, O–Gd 11.1 per nm² at 2.13–2.68 Å, Lu–O 3.7 per nm² at 2.18–2.32 Å", "structure": {"cell_A": [[9.281, 0.0, 0.0], [-3.094, 8.75, 0.0], [0.0, 0.0, 51.84]], "symbols": "Gd O O O Gd Gd O O O Gd O Gd O O Gd Gd O O Gd O Gd O O O Gd Gd O O O Gd O Gd O O Gd Gd O O Gd O Gd O O O Gd Gd O O O Gd O Gd O O Gd Gd O O Gd O Gd O O O Gd Gd O O O Gd O Gd O O Gd Gd O O Gd O Gd O O O Gd Gd O O O Gd O Gd O O Gd Gd O O Gd O O O Lu O W O O O Lu Lu O O W O O Lu O O O O Lu O W O O O Lu Lu O O W O O Lu O O O O Lu O W O O O Lu Lu O O W O O Lu O O O O Lu O W O O O Lu Lu O O W O O Lu O O O O Lu O W O O O Lu Lu O O W O O Lu O O O O Lu O W O O O Lu Lu O O W O O Lu O O O O Lu O W O O O Lu Lu O O W O O Lu O O O O Lu O W O O O Lu Lu O O W O O Lu O O", "substrate_atoms": 100, "positions_from_the_learned_potential_A": [[1.77, 5.19, 6.71], [5.5, 8.12, 6.68], [5.23, 0.87, 6.64], [3.97, 5.2, 6.75], [4.45, 2.97, 6.9], [-1.78, 7.34, 6.91], [6.57, 3.3, 7.04], [2.1, 3.13, 6.98], [-0.42, 5.6, 6.87], [7.39, 1.2, 7.06], [-0.76, 8.65, 8.23], [4.45, 6.7, 8.25], [2.08, 6.52, 8.38], [-0.49, 2.3, 8.53], [-1.51, 4.33, 8.49], [1.52, 8.74, 8.56], [6.69, 6.4, 8.66], [4.06, 2.18, 8.9], [1.71, 2.02, 8.84], [6.86, 0.11, 8.9], [-1.33, 7.49, 10.26], [6.68, 3.29, 10.3], [4.11, 5.67, 10.28], [-0.48, 5.33, 10.39], [1.74, 5.74, 10.47], [7.92, 1.39, 10.46], [2.07, 3.52, 10.54], [0.83, 7.92, 10.62], [0.86, 0.79, 10.64], [4.46, 3.44, 10.7], [3.95, 8.74, 11.98], [7.54, 4.51, 12.07], [-2.35, 6.8, 12.08], [3.83, 1.87, 12.21], [4.64, 6.56, 12.3], [1.55, 2.19, 12.3], [-0.74, 2.5, 12.4], [2.35, 6.32, 12.53], [1.74, 8.61, 12.54], [5.33, 4.38, 12.62], [7.93, 0.96, 13.96], [2.24, 3.55, 14.03], [-0.86, 5.19, 14.05], [1.01, 0.88, 14.13], [-1.74, 7.38, 14.2], [4.45, 3.01, 14.2], [0.49, 7.81, 14.27], [5.18, 7.49, 14.35], [5.7, 1.11, 14.36], [1.35, 5.61, 14.44], [5.45, 4.3, 15.77], [1.35, 2.32, 15.86], [8.27, 2.14, 15.87], [2.6, 6.7, 16.0], [4.64, 0.0, 16.09], [-1.55, 4.38, 16.09], [3.58, 2.05, 16.19], [-2.08, 6.61, 16.32], [4.83, 6.43, 16.33], [0.74, 4.45, 16.41], [4.83, 3.14, 17.75], [0.49, 7.64, 17.82], [1.01, 1.26, 17.83], [5.7, 0.94, 17.92], [7.93, 1.37, 17.99], [1.74, 5.74, 17.99], [5.18, 7.87, 18.06], [7.04, 3.56, 18.14], [3.95, 5.2, 18.15], [-1.74, 7.79, 18.23], [0.87, 4.38, 19.54], [4.42, 0.13, 19.6], [3.78, 2.42, 19.57], [6.94, 6.23, 19.76], [1.53, 2.19, 19.82], [4.64, 6.55, 19.86], [2.36, 6.9, 19.96], [8.55, 1.95, 20.07], [-1.33, 4.23, 20.07], [2.21, 0.01, 20.17], [1.77, 5.35, 21.51], [5.38, 7.87, 21.61], [5.19, 0.84, 21.56], [4.1, 5.26, 21.63], [4.42, 3.05, 21.6], [-1.71, 7.37, 21.68], [6.64, 3.39, 21.72], [2.06, 3.13, 21.83], [-0.48, 5.43, 21.9], [7.44, 1.18, 21.88], [-0.89, 8.71, 23.26], [4.5, 6.75, 23.47], [2.14, 6.43, 23.5], [-0.64, 2.18, 23.54], [7.71, 4.29, 23.56], [1.48, 8.66, 23.64], [6.97, 6.52, 23.8], [4.0, 2.28, 23.68], [1.58, 2.07, 23.71], [6.8, 0.02, 23.63], [3.18, 4.74, 45.02], [1.0, 8.07, 45.11], [1.46, 3.72, 44.88], [-0.12, 5.38, 44.83], [4.2, 0.98, 44.46], [2.83, 1.86, 45.2], [0.05, 2.7, 43.41], [4.68, 2.55, 43.27], [4.03, 4.83, 43.16], [0.87, 6.7, 43.26], [1.81, 4.51, 42.85], [3.45, 0.25, 42.88], [0.61, 3.5, 41.65], [1.8, 2.1, 41.69], [-0.08, 5.39, 41.57], [4.02, 1.72, 41.27], [1.98, 7.29, 41.24], [3.92, 3.89, 40.99], [1.11, 3.85, 39.88], [3.03, 0.47, 39.74], [1.08, 6.08, 39.62], [5.15, 2.33, 39.36], [4.44, 4.22, 39.24], [3.26, 5.61, 39.21], [1.66, 7.57, 38.09], [3.29, 3.22, 37.99], [0.97, 2.91, 37.81], [4.23, 0.97, 37.81], [0.57, 5.21, 37.6], [5.12, 5.1, 37.53], [1.05, 6.61, 36.36], [2.8, 6.09, 36.35], [5.19, 2.22, 36.25], [3.93, 4.09, 35.99], [7.1, 4.04, 35.87], [1.8, 3.42, 35.73], [0.9, 6.01, 34.6], [4.87, 5.39, 34.46], [-1.23, 5.34, 34.35], [3.7, 2.83, 34.09], [1.66, 2.82, 33.98], [-0.1, 3.34, 33.99], [6.87, 4.32, 32.81], [2.13, 4.22, 32.74], [1.73, 6.52, 32.53], [4.67, 4.09, 32.53], [-0.59, 6.21, 32.34], [1.04, 1.86, 32.24], [-1.73, 5.21, 31.1], [-0.55, 3.82, 31.12], [3.74, 2.73, 30.98], [1.63, 3.35, 30.72], [5.86, 4.58, 30.6], [1.6, 5.58, 30.46], [-1.24, 5.57, 29.33], [0.61, 2.11, 29.16], [4.92, 3.54, 28.97], [2.74, 3.95, 28.8], [2.07, 5.83, 28.68], [0.93, 7.27, 28.64], [5.72, 4.95, 27.53], [0.87, 4.85, 27.54], [-1.43, 4.54, 27.27], [1.75, 2.51, 27.3], [4.19, 2.68, 27.0], [2.75, 6.58, 26.88], [4.6, 3.07, 25.27], [0.18, 7.54, 25.33], [2.29, 3.42, 25.33], [1.48, 5.51, 25.44], [1.18, 0.71, 25.5], [-0.49, 4.81, 25.28], [0.09, 0.37, 45.02], [7.19, 3.7, 45.11], [4.56, 8.1, 44.88], [6.07, 1.0, 44.83], [7.29, 5.36, 44.46], [5.92, 6.23, 45.2], [3.14, 7.07, 43.41], [-1.51, 6.93, 43.27], [0.94, 0.45, 43.16], [7.05, 2.33, 43.26], [7.99, 0.13, 42.85], [6.54, 4.63, 42.88], [3.7, 7.88, 41.65], [4.89, 6.47, 41.69], [6.11, 1.02, 41.57], [7.11, 6.09, 41.27], [8.16, 2.91, 41.24], [-2.27, 8.27, 40.99], [4.2, 8.22, 39.88], [6.12, 4.84, 39.74], [7.27, 1.7, 39.62], [-1.03, 6.7, 39.36], [-1.75, 8.59, 39.24], [0.16, 1.24, 39.21], [7.84, 3.2, 38.09], [6.39, 7.6, 37.99], [4.07, 7.28, 37.81], [7.32, 5.34, 37.81], [6.75, 0.84, 37.6], [2.02, 0.73, 37.53], [7.23, 2.24, 36.36], [-0.29, 1.72, 36.35], [-1.0, 6.6, 36.25], [-2.25, 8.46, 35.99], [0.92, 8.41, 35.87], [4.9, 7.79, 35.73], [7.09, 1.63, 34.6], [1.78, 1.02, 34.46], [4.96, 0.97, 34.35], [-2.49, 7.2, 34.09], [4.75, 7.19, 33.98], [2.99, 7.71, 33.99], [0.68, 8.7, 32.81], [5.23, 8.6, 32.74], [7.92, 2.15, 32.53], [-1.52, 8.46, 32.53], [5.59, 1.83, 32.34], [4.14, 6.23, 32.24], [4.45, 0.84, 31.1], [2.54, 8.2, 31.12], [-2.45, 7.1, 30.98], [4.72, 7.72, 30.72], [2.77, 0.21, 30.6], [7.78, 1.21, 30.46], [4.99, 1.24, 29.36], [3.79, 6.43, 29.16], [-1.26, 7.83, 28.97], [5.87, 8.33, 28.75], [8.2, 1.48, 28.66], [7.06, 2.92, 28.66], [2.61, 0.63, 27.74], [7.03, 0.46, 27.49], [4.66, 0.25, 27.42], [4.95, 6.9, 27.29], [-1.84, 6.9, 26.82], [-0.48, 2.29, 26.92], [-1.67, 7.71, 25.17], [6.45, 3.17, 25.17], [5.44, 7.79, 25.36], [7.55, 1.08, 25.38], [4.49, 4.79, 24.76], [5.19, 0.98, 25.46]], "relaxed_positions_A": [[1.77, 5.19, 6.71], [5.5, 8.12, 6.68], [5.23, 0.87, 6.64], [3.97, 5.2, 6.75], [4.45, 2.97, 6.9], [-1.78, 7.34, 6.91], [6.57, 3.3, 7.04], [2.1, 3.13, 6.98], [-0.42, 5.6, 6.87], [7.39, 1.2, 7.06], [-0.76, 8.65, 8.23], [4.45, 6.7, 8.25], [2.08, 6.52, 8.38], [-0.49, 2.3, 8.53], [-1.51, 4.33, 8.49], [1.52, 8.74, 8.56], [6.69, 6.4, 8.66], [4.06, 2.18, 8.9], [1.71, 2.02, 8.84], [6.86, 0.11, 8.9], [-1.33, 7.49, 10.26], [6.68, 3.29, 10.3], [4.11, 5.67, 10.28], [-0.48, 5.33, 10.39], [1.74, 5.74, 10.47], [7.92, 1.39, 10.46], [2.07, 3.52, 10.54], [0.83, 7.92, 10.62], [0.86, 0.79, 10.64], [4.46, 3.44, 10.7], [3.95, 8.74, 11.98], [7.54, 4.51, 12.07], [-2.35, 6.8, 12.08], [3.83, 1.87, 12.21], [4.64, 6.56, 12.3], [1.55, 2.19, 12.3], [-0.74, 2.5, 12.4], [2.35, 6.32, 12.53], [1.74, 8.61, 12.54], [5.33, 4.38, 12.62], [7.93, 0.96, 13.96], [2.24, 3.55, 14.03], [-0.86, 5.19, 14.05], [1.01, 0.88, 14.13], [-1.74, 7.38, 14.2], [4.45, 3.01, 14.2], [0.49, 7.81, 14.27], [5.18, 7.49, 14.35], [5.7, 1.11, 14.36], [1.35, 5.61, 14.44], [5.45, 4.3, 15.77], [1.35, 2.32, 15.86], [8.27, 2.14, 15.87], [2.6, 6.7, 16.0], [4.64, 0.0, 16.09], [-1.55, 4.38, 16.09], [3.58, 2.05, 16.19], [-2.08, 6.61, 16.32], [4.83, 6.43, 16.33], [0.74, 4.45, 16.41], [4.83, 3.14, 17.75], [0.49, 7.64, 17.82], [1.01, 1.26, 17.83], [5.7, 0.94, 17.92], [7.93, 1.37, 17.99], [1.74, 5.74, 17.99], [5.18, 7.87, 18.06], [7.04, 3.56, 18.14], [3.95, 5.2, 18.15], [-1.74, 7.79, 18.23], [0.86, 4.38, 19.58], [4.43, 0.15, 19.64], [3.81, 2.44, 19.65], [6.93, 6.24, 19.79], [1.53, 2.2, 19.87], [4.63, 6.55, 19.9], [2.34, 6.89, 19.99], [8.54, 1.91, 20.11], [-1.35, 4.22, 20.15], [2.23, 0.0, 20.21], [1.73, 5.35, 21.59], [5.37, 7.82, 21.71], [5.19, 0.79, 21.65], [4.07, 5.26, 21.66], [4.4, 3.05, 21.75], [-1.71, 7.37, 21.76], [6.63, 3.35, 21.8], [2.03, 3.12, 21.92], [-0.54, 5.42, 22.0], [7.45, 1.15, 21.99], [-0.94, 8.75, 23.39], [4.52, 6.69, 23.57], [2.17, 6.36, 23.63], [-0.7, 2.16, 23.69], [7.5, 4.29, 23.75], [1.47, 8.61, 23.73], [7.0, 6.57, 23.92], [3.97, 2.16, 23.81], [1.55, 2.15, 23.86], [6.8, -0.0, 23.79], [3.24, 4.79, 45.08], [1.06, 8.11, 45.17], [1.53, 3.77, 44.94], [-0.06, 5.42, 44.89], [4.26, 1.03, 44.52], [2.89, 1.9, 45.27], [0.11, 2.74, 43.47], [4.74, 2.59, 43.33], [4.09, 4.87, 43.22], [0.93, 6.74, 43.32], [1.87, 4.55, 42.91], [3.51, 0.3, 42.95], [0.67, 3.54, 41.71], [1.86, 2.14, 41.75], [-0.01, 5.43, 41.63], [4.08, 1.76, 41.34], [2.04, 7.33, 41.3], [3.98, 3.93, 41.05], [1.17, 3.89, 39.94], [3.09, 0.51, 39.8], [1.14, 6.12, 39.68], [5.21, 2.37, 39.42], [4.5, 4.26, 39.3], [3.32, 5.65, 39.27], [1.72, 7.62, 38.15], [3.36, 3.26, 38.06], [1.03, 2.95, 37.87], [4.29, 1.01, 37.87], [0.63, 5.25, 37.67], [5.18, 5.14, 37.59], [1.11, 6.65, 36.42], [2.87, 6.14, 36.41], [5.25, 2.26, 36.31], [4.0, 4.13, 36.05], [7.17, 4.08, 35.94], [1.87, 3.46, 35.8], [0.96, 6.05, 34.66], [4.94, 5.43, 34.52], [-1.17, 5.38, 34.41], [3.76, 2.87, 34.15], [1.72, 2.86, 34.04], [-0.04, 3.38, 34.05], [6.93, 4.36, 32.88], [2.2, 4.26, 32.8], [1.79, 6.57, 32.59], [4.73, 4.13, 32.59], [-0.53, 6.25, 32.41], [1.11, 1.9, 32.3], [-1.67, 5.25, 31.16], [-0.49, 3.86, 31.18], [3.8, 2.77, 31.04], [1.69, 3.39, 30.78], [5.92, 4.62, 30.66], [1.66, 5.63, 30.52], [-1.19, 5.6, 29.38], [0.68, 2.17, 29.25], [4.99, 3.57, 29.06], [2.81, 3.98, 28.87], [2.14, 5.86, 28.74], [1.0, 7.31, 28.66], [5.74, 4.97, 27.6], [0.9, 4.87, 27.62], [-1.4, 4.54, 27.35], [1.84, 2.54, 27.42], [4.24, 2.67, 27.13], [2.86, 6.5, 26.93], [4.68, 2.94, 25.37], [0.21, 7.5, 25.42], [2.5, 3.52, 25.45], [1.46, 5.53, 25.56], [1.21, 0.74, 25.64], [-0.45, 4.73, 25.36], [0.15, 0.41, 45.08], [7.25, 3.74, 45.17], [4.62, 8.14, 44.94], [6.13, 1.05, 44.89], [7.35, 5.4, 44.52], [5.99, 6.28, 45.27], [3.2, 7.11, 43.47], [-1.44, 6.97, 43.33], [1.0, 0.49, 43.22], [7.12, 2.37, 43.32], [8.06, 0.17, 42.91], [6.6, 4.67, 42.95], [3.76, 7.92, 41.71], [4.96, 6.51, 41.75], [6.17, 1.06, 41.63], [7.17, 6.13, 41.34], [8.23, 2.95, 41.3], [-2.21, 8.31, 41.05], [4.26, 8.27, 39.94], [6.19, 4.89, 39.8], [7.33, 1.75, 39.68], [-0.97, 6.75, 39.42], [-1.69, 8.64, 39.3], [0.22, 1.28, 39.27], [7.91, 3.24, 38.15], [6.45, 7.64, 38.06], [4.13, 7.32, 37.87], [7.38, 5.38, 37.87], [6.82, 0.88, 37.67], [2.09, 0.77, 37.59], [7.3, 2.28, 36.42], [-0.23, 1.76, 36.41], [-0.94, 6.64, 36.31], [-2.19, 8.5, 36.05], [0.98, 8.45, 35.94], [4.96, 7.84, 35.8], [7.15, 1.68, 34.66], [1.84, 1.06, 34.52], [5.02, 1.01, 34.41], [-2.43, 7.24, 34.15], [4.81, 7.23, 34.04], [3.05, 7.75, 34.05], [0.74, 8.74, 32.88], [5.29, 8.64, 32.8], [7.98, 2.19, 32.59], [-1.46, 8.51, 32.59], [5.66, 1.87, 32.41], [4.2, 6.27, 32.3], [4.52, 0.88, 31.16], [2.6, 8.24, 31.18], [-2.39, 7.14, 31.04], [4.78, 7.77, 30.78], [2.83, 0.25, 30.66], [7.85, 1.25, 30.52], [5.07, 1.3, 29.42], [3.84, 6.49, 29.25], [-1.2, 7.85, 29.07], [5.94, 8.37, 28.83], [8.27, 1.51, 28.72], [7.12, 2.95, 28.71], [2.66, 0.66, 27.85], [7.06, 0.47, 27.57], [4.7, 0.33, 27.56], [5.02, 6.92, 27.42], [-1.78, 6.9, 26.92], [-0.38, 2.28, 27.0], [-1.64, 7.74, 25.28], [6.55, 3.05, 25.53], [5.5, 7.79, 25.49], [7.63, 1.07, 25.49], [4.92, 4.54, 24.44], [5.19, 0.99, 25.56]], "largest_force_eV_per_A": 0.074}, "notes_on_the_results": {"warnings": ["In the slab of Lu₂WO₆, the elements' potentials have shifted from the bulk's by amounts that differ by 0.33 eV, and their mean places its edges.", "The joined cell has rearranged, moving an atom of O in Lu₂WO₆ by 1.5 Å, and another search could end elsewhere.", "Alone, the slab of Lu₂WO₆ has rearranged, moving an atom of O by 2.7 Å. Its bare levels are that slab's, and the work is measured against it."]}, "run_times": ["structure search with the learned potential PET-MAD and D3 (244 atoms): 1,325 s on 16 vCPUs (AMD EPYC).", "r²SCAN+rVV10 potentials and edges of a bulk crystal in our DFT code, 2 runs (36 to 40 atoms): 15 to 31 s each on 16 vCPUs (AMD EPYC).", "HSE06 band edges of a bulk crystal in our DFT code, 2 runs (36 to 40 atoms): 98 to 206 s each on 60 vCPUs (AMD EPYC).", "r²SCAN+rVV10 relaxation of a slab in our DFT code, 12 runs (100 to 244 atoms): 367 to 4,829 s each on 16 vCPUs (Intel Xeon).", "r²SCAN+rVV10 single point of a slab in our DFT code, 3 runs (244 atoms): 1,029 to 2,391 s each on 60 vCPUs (AMD EPYC, Intel Xeon).", "r²SCAN+rVV10 single point of a slab in our DFT code, 4 runs (100 to 144 atoms): 333 to 1,026 s each on 16 vCPUs (AMD EPYC, Intel Xeon)."]}